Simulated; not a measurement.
{"formula": "Ba5Pt2Ge", "space_group": "I4/mcm", "property": "plasma frequency and Fermi velocity", "method": {"name": "r²SCAN", "program": "The DFT code and BoltzTraP2 26.3.1", "known_error": "In our tests on 28 metals, its plasma frequencies missed the measured ones by 13% in the median and were mostly too high, most of all in the magnets Fe and FeSn, at 1.7 and 2.6 times the measured."}, "notes": ["BoltzTraP2 interpolated the bands from 301 irreducible k-points. The sums over the Fermi surface are at 300 K, without spin–orbit coupling. The plasma frequency is Drude's, unscreened. All electrons are taken to have one mean free path λ, which isn't calculated. Correlations that make electrons heavier are left out.", "These are the figures of the magnetic order that is given, and can change much with that order."], "caution": "The crystal's structure or ground state is in some doubt; see the notes after the results.", "values": {"plasma_frequency_eV": 1.64, "rms_fermi_velocity_1e5_m_per_s": 2.25, "resistivity_times_mean_free_path_1e-16_ohm_m2": 45.3, "lowest_plasma_frequency_eV": 1.22, "highest_plasma_frequency_eV": 1.81, "resistivity_times_mean_free_path_along_best_axis_1e-16_ohm_m2": 37.1, "resistivity_times_mean_free_path_along_worst_axis_1e-16_ohm_m2": 81.8, "spin_polarisation_of_current_percent": -19}, "structure": {"cell": {"a": 8.484, "c": 15.576}, "sites": [["Ba", "4c", 0, 0, 0], ["Ba", "16l", 0.1757, 0.6757, 0.1393], ["Pt", "8h", 0.3824, 0.8824, 0], ["Ge", "4a", 0, 0, 0.25]], "relaxed_in": "r²SCAN", "starting_structure": "a guess, made by putting other elements into another crystal's structure, and relaxing or resizing it with learned potentials"}, "ground_state": {"method": "r²SCAN", "program": "dft", "energy_above_hull_meV_per_atom": 36, "magnetic_order": "ferromagnetic", "kind_of_order_is_decided_in_this_method": false}, "notes_on_the_results": {"notes": ["The plasma frequency is 1.81 eV in the ab plane and 1.22 along c, with a root mean square of 1.64.", "The resistivity times λ is 37.1 × 10⁻¹⁶ Ω m² in the ab plane and 81.8 along c, with a harmonic mean of 45.3.", "The mean plasma frequency is 1.04 eV for the majority spin and 1.26 eV for the minority spin, which add in squares. In these sums the two spins have 0.28 and 0.43 states per eV and atom, with root-mean-square velocities of 2.27 and 2.24 × 10⁵ m/s. With one relaxation time, the current's spin polarisation is 19%, in favour of the minority spin.", "The remaining notes are on the crystal's structure and ground state.", "The magnetic order is undecided, since a rougher run with opposed spins, which are slight within the atomic spheres, ended near or below parallel spins and wasn't followed up. DFT often gives a metal weak moments that the real one lacks, so this one's may not be real."]}, "run_times": {"this_property": ["r²SCAN single point with band energies, 7 runs (16 atoms, 200 k-points, spin-polarised): from 22 s (bands at 20 k-points) to 3.0 min (bands at 320 k-points) on 16 vCPUs (AMD EPYC), summing to 10 min.", "BoltzTraP2, band interpolation and Boltzmann transport, 4 runs (16 atoms): from 3 s (12 bands, 20 irreducible k-points) to 5 s (13 bands, 301 irreducible k-points) on 4 vCPUs (AMD EPYC), summing to 14 s.", "Together these used 2.7 vCPU-hours."]}}